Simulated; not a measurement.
{"material": "P2₁/m Nb₂Se₃(10-1) on Pm-3m Ca₃SnO(110)", "family": "metals on semiconductors and insulators", "design": {"substrate": "Ca3SnO", "film": "Nb2Se3", "fit": 1}, "method": "One abrupt interface between two stoichiometric slabs in vacuum, at 0 K, with the film strained to the substrate. Indices are on the axes of each space group's standard setting. Each crystal was relaxed beforehand in r²SCAN+rVV10 in VASP. The learned potential PET-MAD ranked its faces and endings, and with D3 chose the arrangement, and but for magnetic metals and some other magnets set the film's thinning and inner displacements and each slab's far face, which DFT holds as they are. r²SCAN+rVV10 in our DFT code (PAW, 480 eV, dipole correction) relaxed up to 6 Å on each side of the interface, and the same atoms of each slab alone, for up to three pairs of endings. The values are those of the pair with the highest work of separation less the cost of its two cuts, which is the potential's less what the bare slabs gain in DFT. Band edges are those of the unstrained bulk crystals in HSE06, plus any spin–orbit shift from r²SCAN in VASP, lined up by the atoms' potentials in each slab's middle, and followed to the interface along any field there.", "check_against_measurements": {"summary": "The barriers were compared with published measurements on 249 pairs, whatever face was measured and with a pair's two barriers related by its measured gap, and were 0.45 eV off for electrons and 0.53 for holes (root mean square), with the largest misses on wide gaps. Their differences between two substrates under one metal beat predicting none, though for electrons only narrowly without the gaps of over 5 eV, but those between two metals on one substrate didn't: they were 0.44 eV off against 0.38, though 70% of those measured at 0.2 eV or more had the right sign. The works were compared with those of 62 pairs, mostly from liquid drops on ceramics or glass and then raised by 28% (the median by which the solid metals' calculated surface energies exceed their liquids' measured surface tensions), and were 0.76 J/m² too high on average, most of all on nitrides, SiC and diamond, and their differences were worse than predicting none (1.04 against 0.54 J/m²). The dipole is unchecked. Where two metals' barriers were calculated to differ by 0.65 eV or more, the measured difference was typically a third of that, so a ranking of metals is the calculation's, and may not hold in real contacts. The 25 electron barriers that were calculated at 0.6 eV or less, with 1.5 eV or more for holes, were 0.5 eV too low on average. About a fifth of the library was added after this comparison: most of its magnets, ordered alloys and semimetals, every crystal of over 24 atoms, and those with Pr, Nd or a noble gas. Eleven electron barriers with those metals, seven of them Cr's, were then 0.77 eV off, or 0.43 without Cr on BN, which was 2.2 eV too low. Three more were stopped unfinished.", "properties": {"electron barrier": {"bar": "missed, with an error in a change of substrate of 0.63 eV, against a bar of 0.40 and 1.31 for predicting no change", "least_change_taken_as_resolved": "0.65 eV"}, "hole barrier": {"bar": "missed, with an error in a change of substrate of 0.80 eV, against a bar of 0.40 and 1.71 for predicting no change", "least_change_taken_as_resolved": "0.8 eV"}}, "failed": {"a barrier's change between two metals on one substrate": "an error of 0.44 eV, against a bar of 0.40 and 0.38 for predicting no change", "work of separation": "an error in a change of 1.04 J/m², against a bar of 0.45 and 0.54 for predicting no change"}}, "known_limit": "Against measurements of liquid metals on crystals with a gap, this method's works of separation did worse than predicting no change. They are those of ideal, clean faces, and can be many times the measured ones, above all on diamond, SiC and nitrides.", "warnings": ["Nothing tests how far the two crystals would react in time, or whether this interface could be grown. Other faces, endings or oxygen contents can give very different values."], "caution": "Some of these results are doubtful; see the notes after them.", "substrate": {"formula": "Ca3SnO", "space_group": "Pm-3m", "lattice_lengths_A": [4.809, 4.809, 4.809], "face": "(110)", "cells_in_the_ending": 1, "outer_planes_before_relaxing": "Ca, CaSnO at 1.7 Å (the cut goes through a plane of Ca₂, and leaves it partly filled, with Ca)", "on_the_relaxed_bare_face": "each element's outermost atom lies at a depth of 0.0 Å for Ca, 1.4 Å for O and 1.4 Å for Sn", "hse06_gap_eV": 0.24, "r2scan_rvv10_gap_without_spin_orbit_coupling_eV": 0.12, "spin_orbit_coupling_included": true, "bare_ionisation_energy_eV": 1.86, "bare_electron_affinity_eV": 1.62}, "film": {"formula": "Nb2Se3", "space_group": "P2_1/m", "lattice_lengths_A": [6.554, 3.453, 9.237], "face": "(10-1)", "cells_in_the_ending": 1, "outer_planes_before_relaxing": "Se₂, NbSe at 0.6 Å, Nb₂ at 1.8 Å, NbSe at 3.1 Å", "on_the_relaxed_bare_face": "each element's outermost atom lies at a depth of 0.0 Å for Se and 0.9 Å for Nb", "note": "The lattice lengths are the unstrained crystal's, and the bare levels the strained film's.", "bare_work_function_eV": 4.86}, "fit": "2 cells of Nb₂Se₃(10-1) on 2 of Ca₃SnO(110), with [010] along [1-10], in 65.4 Å² and 110 atoms; the film is strained by −1.5% and −3.5% in the plane and +1.9% along its normal", "values": {"electron_barrier_eV": 0.74, "hole_barrier_eV": -0.49, "work_of_separation_J_per_m2": 1.04, "shortest_distance_across_A": 2.83, "interface_dipole_eV": 2.5}, "standard_errors": {"electron_barrier_eV": 0.49, "hole_barrier_eV": 0.49, "interface_dipole_eV": 0.49}, "definitions": {"electron_barrier_eV": "The substrate's conduction edge less the Fermi level.", "hole_barrier_eV": "The Fermi level less the substrate's valence edge.", "work_of_separation_J_per_m2": "The energy to part the interface into two relaxed slabs, with the film still strained.", "shortest_distance_across_A": "The shortest distance between an atom of the substrate and one of the film.", "interface_dipole_eV": "How far joining raises the film's levels against the substrate's, from where a common vacuum level puts them.", "standard_errors": "Rough allowances for tied endings, a field in a slab, charge in r²SCAN's bands or a semimetal's gap on the k-mesh. They aren't statistical, and leave out the method's own error."}, "search": ["the learned potential PET-MAD, with D3's dispersion, relaxed 32 placings, and has a work of separation of 1.15 J/m² for this one", "Ca₃SnO ends, before relaxing and in one cell of its face, in Ca, CaSnO at 1.7 Å (the cut goes through a plane of Ca₂, and leaves it partly filled, with Ca)", "Nb₂Se₃ ends, before relaxing and in one cell of its face, in Se₂, NbSe at 0.6 Å, Nb₂ at 1.8 Å, NbSe at 3.1 Å"], "other_endings": [], "bonding": "shortest distance across 2.83 Å (Se–Ca, the film's atom first); contacts within 1.17 times their covalent radii and 0.7 Å of both atoms' shortest: Se–Ca 12.2 per nm² at 2.83–3.46 Å", "structure": {"cell_A": [[0.0, 6.801, 0.0], [-9.618, 0.0, 0.0], [0.0, 0.0, 48.0]], "symbols": "Ca Ca Sn O Ca Ca Ca Sn O Ca Ca Ca Sn O Ca Ca Ca Sn O Ca Ca Ca Sn O Ca Ca Ca Sn O Ca Ca Ca Sn O Ca Ca Ca Sn O Ca Ca Ca Sn O Ca Ca Ca Sn O Ca Ca Ca Sn O Ca Ca Ca Sn O Ca Ca Ca Sn O Ca Ca Ca Sn O Ca Se Se Se Nb Nb Nb Nb Se Se Se Se Se Se Nb Nb Nb Nb Se Se Se Se Se Se Nb Nb Nb Nb Se Se Se Se Se Se Nb Nb Nb Nb Se Se Se", "substrate_atoms": 70, "positions_from_the_learned_potential_A": [[-2.41, 5.44, 6.6], [-4.81, 3.31, 7.91], [-4.81, 6.73, 8.01], [-2.41, 3.6, 7.96], [-2.41, 1.62, 9.44], [-2.41, 5.02, 9.79], [-4.81, 0.03, 11.35], [-4.81, 3.36, 11.37], [-2.41, 6.8, 11.38], [-2.4, 5.1, 13.04], [-2.4, 1.7, 13.04], [-4.81, 3.4, 14.74], [-4.81, 0.0, 14.74], [-2.4, 3.4, 14.74], [-2.4, 1.7, 16.44], [-2.4, 5.1, 16.44], [-4.81, 0.0, 18.14], [-4.81, 3.4, 18.14], [-2.4, 0.0, 18.14], [-2.4, 5.1, 19.84], [-2.4, 1.7, 19.84], [-4.81, 3.4, 21.54], [-4.81, 0.0, 21.54], [-2.4, 3.4, 21.54], [-2.4, 1.7, 23.24], [-2.4, 5.1, 23.24], [-4.8, 0.05, 24.89], [-4.8, 3.39, 24.88], [-2.39, 6.79, 24.86], [-2.41, 5.0, 26.58], [-2.36, 1.69, 26.86], [-4.82, 3.15, 28.7], [-4.8, 6.75, 28.03], [-2.45, 3.56, 28.37], [-2.55, 5.44, 29.81], [-7.22, 5.44, 6.6], [-0.0, 3.31, 7.91], [-0.0, 6.73, 8.01], [-7.22, 3.6, 7.96], [-7.21, 1.62, 9.44], [-7.21, 5.02, 9.79], [-0.0, 0.03, 11.35], [-0.0, 3.36, 11.37], [-7.22, 6.8, 11.38], [-7.21, 5.1, 13.04], [-7.21, 1.7, 13.04], [0.0, 3.4, 14.74], [0.0, 0.0, 14.74], [-7.21, 3.4, 14.74], [-7.21, 1.7, 16.44], [-7.21, 5.1, 16.44], [0.0, 0.0, 18.14], [0.0, 3.4, 18.14], [-7.21, 0.0, 18.14], [-7.21, 5.1, 19.84], [-7.21, 1.7, 19.84], [0.0, 3.4, 21.54], [0.0, 0.0, 21.54], [-7.21, 3.4, 21.54], [-7.21, 1.7, 23.24], [-7.21, 5.1, 23.24], [-0.01, 0.02, 24.95], [-0.0, 3.37, 24.9], [-7.23, 6.79, 24.86], [-7.2, 5.0, 26.53], [-7.25, 1.68, 26.83], [-9.58, 3.27, 28.78], [-0.02, 6.7, 28.27], [-7.16, 3.54, 28.28], [-7.09, 5.44, 29.7], [-5.88, 5.3, 41.32], [-9.02, 0.2, 41.4], [-2.26, 5.3, 40.92], [-4.08, 0.21, 40.44], [-7.19, 0.2, 39.65], [-9.55, 5.3, 39.52], [-3.0, 5.3, 38.38], [-4.88, 0.2, 38.06], [-7.69, 5.3, 37.83], [-1.07, 0.2, 37.65], [-3.18, 5.3, 35.4], [-6.18, 0.2, 35.26], [-8.96, 5.3, 35.03], [-1.21, 0.2, 34.73], [-4.36, 0.25, 33.52], [-6.67, 5.29, 33.46], [-0.18, 5.33, 32.65], [-2.0, 0.24, 32.22], [-4.86, 5.26, 31.67], [-7.98, 0.24, 31.86], [-5.88, 1.9, 41.32], [-9.02, 3.6, 41.4], [-2.26, 1.9, 40.92], [-4.08, 3.61, 40.44], [-7.19, 3.6, 39.65], [-9.55, 1.9, 39.52], [-3.0, 1.9, 38.38], [-4.88, 3.6, 38.06], [-7.69, 1.9, 37.83], [-1.07, 3.6, 37.65], [-3.17, 1.9, 35.42], [-6.17, 3.61, 35.28], [-8.97, 1.91, 35.03], [-1.23, 3.61, 34.69], [-4.34, 3.53, 33.55], [-6.65, 1.93, 33.45], [-0.18, 1.91, 32.66], [-1.98, 3.59, 32.12], [-4.89, 1.89, 31.61], [-8.03, 3.59, 31.71]], "relaxed_positions_A": [[-2.41, 5.44, 6.6], [-4.81, 3.31, 7.91], [-4.81, 6.73, 8.01], [-2.41, 3.6, 7.96], [-2.41, 1.62, 9.44], [-2.41, 5.02, 9.79], [-4.81, 0.03, 11.35], [-4.81, 3.36, 11.37], [-2.41, 6.8, 11.38], [-2.4, 5.1, 13.04], [-2.4, 1.7, 13.04], [-4.81, 3.4, 14.74], [-4.81, 0.0, 14.74], [-2.4, 3.4, 14.74], [-2.4, 1.7, 16.44], [-2.4, 5.1, 16.44], [-4.81, 0.0, 18.14], [-4.81, 3.4, 18.14], [-2.4, 0.0, 18.14], [-2.4, 5.1, 19.84], [-2.4, 1.7, 19.84], [-4.81, 3.4, 21.54], [-4.81, 0.0, 21.54], [-2.4, 3.4, 21.54], [-2.4, 1.7, 23.24], [-2.4, 5.1, 23.24], [-4.8, 0.03, 24.88], [-4.81, 3.38, 24.88], [-2.4, 6.79, 24.87], [-2.42, 4.99, 26.57], [-2.38, 1.66, 26.84], [-4.83, 3.11, 28.63], [-4.8, 6.66, 28.01], [-2.44, 3.52, 28.32], [-2.55, 5.39, 29.79], [-7.22, 5.44, 6.6], [-0.0, 3.31, 7.91], [-0.0, 6.73, 8.01], [-7.22, 3.6, 7.96], [-7.21, 1.62, 9.44], [-7.21, 5.02, 9.79], [-0.0, 0.03, 11.35], [-0.0, 3.36, 11.37], [-7.22, 6.8, 11.38], [-7.21, 5.1, 13.04], [-7.21, 1.7, 13.04], [0.0, 3.4, 14.74], [0.0, 0.0, 14.74], [-7.21, 3.4, 14.74], [-7.21, 1.7, 16.44], [-7.21, 5.1, 16.44], [0.0, 0.0, 18.14], [0.0, 3.4, 18.14], [-7.21, 0.0, 18.14], [-7.21, 5.1, 19.84], [-7.21, 1.7, 19.84], [0.0, 3.4, 21.54], [0.0, 0.0, 21.54], [-7.21, 3.4, 21.54], [-7.21, 1.7, 23.24], [-7.21, 5.1, 23.24], [-0.01, 0.0, 24.93], [-0.0, 3.36, 24.92], [-7.23, 6.79, 24.87], [-7.21, 4.98, 26.53], [-7.24, 1.64, 26.8], [-9.58, 3.27, 28.66], [-0.03, 6.64, 28.24], [-7.18, 3.5, 28.25], [-7.09, 5.41, 29.7], [-5.85, 5.3, 41.39], [-8.99, 0.21, 41.47], [-2.23, 5.31, 40.99], [-4.05, 0.21, 40.51], [-7.16, 0.21, 39.72], [-9.52, 5.3, 39.59], [-2.97, 5.3, 38.45], [-4.85, 0.2, 38.13], [-7.66, 5.31, 37.9], [-1.04, 0.2, 37.72], [-3.15, 5.31, 35.37], [-6.15, 0.2, 35.27], [-8.97, 5.3, 35.04], [-1.22, 0.2, 34.7], [-4.32, 0.28, 33.54], [-6.72, 5.28, 33.47], [-0.18, 5.33, 32.63], [-2.01, 0.24, 32.17], [-4.88, 5.27, 31.7], [-7.95, 0.23, 31.85], [-5.85, 1.9, 41.39], [-8.99, 3.61, 41.47], [-2.23, 1.91, 40.99], [-4.05, 3.61, 40.51], [-7.16, 3.61, 39.72], [-9.52, 1.9, 39.59], [-2.97, 1.9, 38.45], [-4.85, 3.6, 38.13], [-7.66, 1.9, 37.9], [-1.04, 3.6, 37.72], [-3.15, 1.9, 35.4], [-6.13, 3.61, 35.3], [-8.97, 1.91, 35.05], [-1.22, 3.61, 34.66], [-4.3, 3.53, 33.57], [-6.71, 1.93, 33.47], [-0.18, 1.89, 32.64], [-1.98, 3.58, 32.08], [-4.93, 1.92, 31.63], [-8.02, 3.58, 31.72]], "largest_force_eV_per_A": 0.058}, "notes_on_the_results": {"warnings": ["Ca₃SnO's bare levels, and so the dipole, are those of its partly filled plane, and may be far from a real surface's. So may the line-up, where the crystals hardly bond.", "r²SCAN all but closes Ca₃SnO's gap, so its edges are less sure.", "The Fermi level has reached r²SCAN's own valence band, whose carriers hold it back, so the barriers are less sure. The edges are read just behind the relaxed atoms.", "A negative barrier's size isn't reliable, since the edges were corrected after the charge had settled, and the k-mesh misses the band's extremum. It means that there is little or no barrier, and that the other is about the gap."]}, "run_times": ["structure search with the learned potential PET-MAD and D3 (110 atoms): 106 s on 16 vCPUs (Intel Xeon).", "r²SCAN+rVV10 potentials and edges of a bulk crystal in our DFT code (5 atoms): 4 s on 16 vCPUs (AMD EPYC).", "HSE06 band edges of a bulk crystal in our DFT code (5 atoms): 8 s on 16 vCPUs (AMD EPYC).", "r²SCAN+rVV10 relaxation of a slab in our DFT code, 3 runs (40 to 110 atoms): 103 to 1,462 s each on 16 vCPUs (Intel Xeon).", "r²SCAN+rVV10 single point of a slab in our DFT code, 3 runs (40 to 110 atoms): 91 to 463 s each on 16 vCPUs (AMD EPYC, Intel Xeon)."]}